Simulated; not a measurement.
{"material": "Fm-3m ErSb(100) on Immm RbO(001)", "family": "metals on semiconductors and insulators", "design": {"substrate": "RbO", "film": "ErSb", "fit": 1}, "method": "One abrupt interface between two stoichiometric slabs in vacuum, at 0 K, with the film strained to the substrate. Indices are on the axes of each space group's standard setting. Each crystal was relaxed beforehand in r²SCAN+rVV10 in VASP. The learned potential PET-MAD ranked its faces and endings, and with D3 chose the arrangement, and but for magnetic metals and some other magnets set the film's thinning and inner displacements and each slab's far face, which DFT holds as they are. r²SCAN+rVV10 in our DFT code (PAW, 480 eV, dipole correction) relaxed up to 6 Å on each side of the interface, and the same atoms of each slab alone, for up to three pairs of endings. The values are those of the pair with the highest work of separation less the cost of its two cuts, which is the potential's less what the bare slabs gain in DFT. Band edges are those of the unstrained bulk crystals in HSE06, plus any spin–orbit shift from r²SCAN in VASP, lined up by the atoms' potentials in each slab's middle, and followed to the interface along any field there.", "check_against_measurements": {"summary": "The barriers were compared with published measurements on 249 pairs, whatever face was measured and with a pair's two barriers related by its measured gap, and were 0.45 eV off for electrons and 0.53 for holes (root mean square), with the largest misses on wide gaps. Their differences between two substrates under one metal beat predicting none, though for electrons only narrowly without the gaps of over 5 eV, but those between two metals on one substrate didn't: they were 0.44 eV off against 0.38, though 70% of those measured at 0.2 eV or more had the right sign. The works were compared with those of 62 pairs, mostly from liquid drops on ceramics or glass and then raised by 28% (the median by which the solid metals' calculated surface energies exceed their liquids' measured surface tensions), and were 0.76 J/m² too high on average, most of all on nitrides, SiC and diamond, and their differences were worse than predicting none (1.04 against 0.54 J/m²). The dipole is unchecked. Where two metals' barriers were calculated to differ by 0.65 eV or more, the measured difference was typically a third of that, so a ranking of metals is the calculation's, and may not hold in real contacts. The 25 electron barriers that were calculated at 0.6 eV or less, with 1.5 eV or more for holes, were 0.5 eV too low on average. About a fifth of the library was added after this comparison: most of its magnets, ordered alloys and semimetals, every crystal of over 24 atoms, and those with Pr, Nd or a noble gas. Eleven electron barriers with those metals, seven of them Cr's, were then 0.77 eV off, or 0.43 without Cr on BN, which was 2.2 eV too low. Three more were stopped unfinished.", "properties": {"electron barrier": {"bar": "missed, with an error in a change of substrate of 0.63 eV, against a bar of 0.40 and 1.31 for predicting no change", "least_change_taken_as_resolved": "0.65 eV"}, "hole barrier": {"bar": "missed, with an error in a change of substrate of 0.80 eV, against a bar of 0.40 and 1.71 for predicting no change", "least_change_taken_as_resolved": "0.8 eV"}}, "failed": {"a barrier's change between two metals on one substrate": "an error of 0.44 eV, against a bar of 0.40 and 0.38 for predicting no change", "work of separation": "an error in a change of 1.04 J/m², against a bar of 0.45 and 0.54 for predicting no change"}}, "known_limit": "Against measurements of liquid metals on crystals with a gap, this method's works of separation did worse than predicting no change. They are those of ideal, clean faces, and can be many times the measured ones, above all on diamond, SiC and nitrides. Where our DFT code holds a lanthanide's 4f shell in the core, it uses pslibrary's PAW files with an added f projector. That projector was set by agreement with VASP, so a repeat in VASP isn't wholly independent. Our DFT code often warns that a k-mesh, which is shifted off Γ, lacks the crystal's symmetry. For 107 bulk crystals with that warning, the HSE06 gaps were within 0.1 eV of VASP's. Its effect on the slabs is untested.", "warnings": ["The 4f electrons of Er are held in the core, as for a trivalent atom, by pslibrary's PAW files with an added f projector that was set by agreement with VASP.", "Nothing tests how far the two crystals would react in time, or whether this interface could be grown. Other faces, endings or oxygen contents can give very different values."], "caution": "Some of these results are doubtful; see the notes after them.", "substrate": {"formula": "RbO", "space_group": "Immm", "lattice_lengths_A": [4.14, 5.951, 7.025], "face": "(001)", "cells_in_the_ending": 1, "outer_planes_before_relaxing": "Rb, O₂ at 1.7 Å (the cut goes through a plane of Rb₂, and leaves it partly filled, with Rb)", "on_the_relaxed_bare_face": "each element's outermost atom lies at a depth of 0.0 Å for Rb and 1.5 Å for O", "hse06_gap_eV": 3.5, "r2scan_rvv10_gap_without_spin_orbit_coupling_eV": 2.21, "spin_orbit_coupling_included": true, "bare_ionisation_energy_eV": 2.16, "bare_electron_affinity_eV": -1.33}, "film": {"formula": "ErSb", "space_group": "Fm-3m", "lattice_lengths_A": [6.12, 6.12, 6.12], "face": "(100)", "cells_in_the_ending": 1, "outer_planes_before_relaxing": "ErSb, ErSb at 3.1 Å", "on_the_relaxed_bare_face": "each element's outermost atom lies at a depth of 0.0 Å for Sb and 0.3 Å for Er", "note": "The lattice lengths are the unstrained crystal's, and the bare levels the strained film's.", "bare_work_function_eV": 4.14}, "fit": "4 cells of ErSb(100) on 3 of RbO(001), with [001] along [010], in 73.9 Å² and 104 atoms; the film is strained by +1.5% and −2.8% in the plane and +0.4% along its normal", "values": {"electron_barrier_eV": 2.66, "hole_barrier_eV": 0.84, "work_of_separation_J_per_m2": 0.35, "shortest_distance_across_A": 3.74, "interface_dipole_eV": 2.82}, "standard_errors": {"electron_barrier_eV": 0.2, "hole_barrier_eV": 0.2, "interface_dipole_eV": 0.2}, "definitions": {"electron_barrier_eV": "The substrate's conduction edge less the Fermi level.", "hole_barrier_eV": "The Fermi level less the substrate's valence edge.", "work_of_separation_J_per_m2": "The energy to part the interface into two relaxed slabs, with the film still strained.", "shortest_distance_across_A": "The shortest distance between an atom of the substrate and one of the film.", "interface_dipole_eV": "How far joining raises the film's levels against the substrate's, from where a common vacuum level puts them.", "standard_errors": "Rough allowances for tied endings, a field in a slab, charge in r²SCAN's bands or a semimetal's gap on the k-mesh. They aren't statistical, and leave out the method's own error."}, "search": ["the learned potential PET-MAD, with D3's dispersion, relaxed 32 placings, and has a work of separation of 0.43 J/m² for this one", "RbO ends, before relaxing and in one cell of its face, in Rb, O₂ at 1.7 Å (the cut goes through a plane of Rb₂, and leaves it partly filled, with Rb)", "ErSb ends, before relaxing and in one cell of its face, in ErSb, ErSb at 3.1 Å", "the potential has no spin, and was given Y in place of Er"], "other_endings": [], "bonding": "shortest distance across 3.74 Å (Sb–Rb, the film's atom first); contacts within 1.17 times their covalent radii and 0.7 Å of both atoms' shortest: Sb–Rb 4.1 per nm² at 3.74–4.10 Å, Er–Rb 5.4 per nm² at 4.07–4.69 Å", "structure": {"cell_A": [[0.0, 5.951, 0.0], [-12.42, 0.0, 0.0], [0.0, 0.0, 48.0]], "symbols": "Rb O O Rb Rb O O Rb Rb O O Rb Rb O O Rb Rb O O Rb Rb O O Rb Rb O O Rb Rb O O Rb Rb O O Rb Rb O O Rb Rb O O Rb Rb O O Rb Rb O O Rb Rb O O Rb Rb O O Rb Rb O O Rb Rb O O Rb Rb O O Rb Er Sb Er Sb Er Sb Er Sb Er Sb Er Sb Er Sb Er Sb Er Sb Er Sb Er Sb Er Sb Er Sb Er Sb Er Sb Er Sb", "substrate_atoms": 72, "positions_from_the_learned_potential_A": [[-4.15, 5.94, 7.18], [-6.22, 5.19, 8.76], [-6.22, 0.75, 8.76], [-4.15, 0.0, 10.49], [-6.21, 2.97, 10.38], [-4.14, 2.22, 12.19], [-4.14, 3.72, 12.19], [-6.21, 2.98, 13.9], [-4.14, 0.0, 13.96], [-6.21, 5.19, 15.68], [-6.21, 0.76, 15.68], [-4.14, 0.0, 17.41], [-6.21, 2.98, 17.47], [-4.14, 2.22, 19.2], [-4.14, 3.73, 19.2], [-6.21, 2.98, 20.92], [-4.14, 0.0, 20.98], [-6.21, 5.2, 22.66], [-6.21, 0.74, 22.67], [-4.12, 0.0, 24.53], [-6.18, 2.97, 24.38], [-8.25, 2.24, 26.08], [-8.26, 3.73, 26.06], [-6.16, 3.02, 27.71], [-0.01, 5.94, 7.18], [-2.08, 5.19, 8.76], [-2.08, 0.75, 8.76], [-0.01, 0.0, 10.49], [-2.07, 2.97, 10.38], [-0.0, 2.22, 12.19], [-0.0, 3.72, 12.19], [-2.07, 2.98, 13.9], [-0.0, 0.0, 13.96], [-2.07, 5.19, 15.68], [-2.07, 0.76, 15.68], [-0.0, 0.0, 17.41], [-2.07, 2.98, 17.47], [-0.0, 2.22, 19.2], [-0.0, 3.73, 19.2], [-2.07, 2.98, 20.92], [-0.0, 0.0, 20.98], [-2.07, 5.2, 22.66], [-2.06, 0.75, 22.66], [-12.4, 0.0, 24.54], [-2.02, 2.98, 24.38], [-4.09, 2.24, 26.07], [-4.08, 3.72, 26.04], [-2.02, 2.98, 27.75], [-8.29, 5.94, 7.18], [-10.36, 5.19, 8.76], [-10.36, 0.75, 8.76], [-8.29, 0.0, 10.49], [-10.35, 2.97, 10.38], [-8.28, 2.22, 12.19], [-8.28, 3.72, 12.19], [-10.35, 2.98, 13.9], [-8.28, 0.0, 13.96], [-10.35, 5.19, 15.68], [-10.35, 0.76, 15.68], [-8.28, 0.0, 17.41], [-10.35, 2.98, 17.47], [-8.28, 2.22, 19.2], [-8.28, 3.73, 19.2], [-10.35, 2.98, 20.92], [-8.28, 0.0, 20.98], [-10.35, 5.2, 22.66], [-10.35, 0.75, 22.66], [-8.27, 0.01, 24.54], [-10.32, 2.98, 24.39], [-12.38, 2.24, 26.07], [-12.38, 3.72, 26.08], [-10.33, 2.99, 27.77], [-0.28, 2.07, 40.53], [-0.28, 5.04, 40.82], [-0.28, 5.04, 37.62], [-0.28, 2.07, 37.54], [-0.27, 2.07, 34.42], [-0.28, 5.05, 34.55], [-0.28, 5.07, 31.58], [-0.27, 2.09, 31.17], [-6.49, 2.07, 40.53], [-6.49, 5.04, 40.82], [-6.49, 5.04, 37.62], [-6.49, 2.07, 37.54], [-6.48, 2.07, 34.45], [-6.48, 5.05, 34.57], [-6.49, 5.06, 31.6], [-6.49, 2.08, 31.26], [-3.39, 5.04, 40.53], [-3.39, 2.07, 40.82], [-3.38, 2.07, 37.62], [-3.39, 5.04, 37.54], [-3.38, 5.04, 34.41], [-3.38, 2.07, 34.57], [-3.39, 2.05, 31.61], [-3.39, 5.03, 31.11], [-9.6, 5.04, 40.53], [-9.6, 2.07, 40.82], [-9.6, 2.07, 37.62], [-9.6, 5.04, 37.54], [-9.59, 5.04, 34.42], [-9.59, 2.07, 34.58], [-9.59, 2.06, 31.62], [-9.59, 5.04, 31.15]], "relaxed_positions_A": [[-4.15, 5.94, 7.18], [-6.22, 5.19, 8.76], [-6.22, 0.75, 8.76], [-4.15, 0.0, 10.49], [-6.21, 2.97, 10.38], [-4.14, 2.22, 12.19], [-4.14, 3.72, 12.19], [-6.21, 2.98, 13.9], [-4.14, 0.0, 13.96], [-6.21, 5.19, 15.68], [-6.21, 0.76, 15.68], [-4.14, 0.0, 17.41], [-6.21, 2.98, 17.47], [-4.14, 2.22, 19.2], [-4.14, 3.73, 19.2], [-6.21, 2.98, 20.92], [-4.14, 0.0, 20.98], [-6.21, 5.21, 22.69], [-6.21, 0.75, 22.69], [-4.13, 0.01, 24.53], [-6.19, 2.98, 24.36], [-8.26, 2.26, 26.07], [-8.26, 3.73, 26.05], [-6.17, 3.02, 27.7], [-0.01, 5.94, 7.18], [-2.08, 5.19, 8.76], [-2.08, 0.75, 8.76], [-0.01, 0.0, 10.49], [-2.07, 2.97, 10.38], [-0.0, 2.22, 12.19], [-0.0, 3.72, 12.19], [-2.07, 2.98, 13.9], [0.0, 0.0, 13.96], [-2.07, 5.19, 15.68], [-2.07, 0.76, 15.68], [0.0, 0.0, 17.41], [-2.07, 2.98, 17.47], [0.0, 2.22, 19.2], [0.0, 3.73, 19.2], [-2.07, 2.98, 20.92], [0.0, 0.0, 20.98], [-2.06, 5.21, 22.69], [-2.06, 0.75, 22.68], [-12.41, 0.02, 24.54], [-2.03, 2.98, 24.36], [-4.1, 2.25, 26.06], [-4.1, 3.72, 26.04], [-2.04, 3.01, 27.74], [-8.29, 5.94, 7.18], [-10.36, 5.19, 8.76], [-10.36, 0.75, 8.76], [-8.29, 0.0, 10.49], [-10.35, 2.97, 10.38], [-8.28, 2.22, 12.19], [-8.28, 3.72, 12.19], [-10.35, 2.98, 13.9], [-8.28, 0.0, 13.96], [-10.35, 5.19, 15.68], [-10.35, 0.76, 15.68], [-8.28, 0.0, 17.41], [-10.35, 2.98, 17.47], [-8.28, 2.22, 19.2], [-8.28, 3.73, 19.2], [-10.35, 2.98, 20.92], [-8.28, 0.0, 20.98], [-10.35, 5.21, 22.69], [-10.35, 0.75, 22.69], [-8.28, 0.01, 24.54], [-10.33, 2.99, 24.37], [-12.39, 2.26, 26.07], [-12.39, 3.73, 26.08], [-10.34, 3.01, 27.74], [-0.28, 2.06, 40.49], [-0.28, 5.04, 40.78], [-0.27, 5.04, 37.58], [-0.27, 2.06, 37.49], [-0.27, 2.07, 34.43], [-0.27, 5.05, 34.52], [-0.27, 5.05, 31.58], [-0.27, 2.08, 31.24], [-6.49, 2.06, 40.49], [-6.49, 5.04, 40.78], [-6.48, 5.04, 37.58], [-6.48, 2.06, 37.49], [-6.48, 2.07, 34.45], [-6.48, 5.04, 34.54], [-6.49, 5.05, 31.61], [-6.49, 2.07, 31.3], [-3.38, 5.04, 40.49], [-3.38, 2.07, 40.78], [-3.38, 2.06, 37.58], [-3.38, 5.04, 37.49], [-3.38, 5.04, 34.43], [-3.38, 2.06, 34.54], [-3.39, 2.05, 31.61], [-3.38, 5.03, 31.21], [-9.59, 5.04, 40.49], [-9.59, 2.07, 40.78], [-9.59, 2.06, 37.58], [-9.59, 5.04, 37.49], [-9.59, 5.04, 34.44], [-9.59, 2.06, 34.55], [-9.58, 2.05, 31.63], [-9.59, 5.03, 31.23]], "largest_force_eV_per_A": 0.012}, "notes_on_the_results": {"warnings": ["Alone, the slab of RbO has states deep in its gap, as a face that isn't fully reconstructed does. Its bare levels, the dipole and the work may therefore be far from a real surface's, and so may the line-up where the crystals hardly bond.", "The Fermi level has reached r²SCAN's own valence band, whose carriers hold it back, so the barriers are less sure. The edges are read just behind the relaxed atoms.", "ErSb has few states at its Fermi level, which its faces, strain or doping can therefore move, and it's calculated without spin–orbit coupling."]}, "run_times": ["structure search with the learned potential PET-MAD and D3 (104 atoms): 197 s on 16 vCPUs (AMD EPYC).", "r²SCAN+rVV10 potentials and edges of a bulk crystal in our DFT code (4 atoms): 5 s on 16 vCPUs (AMD EPYC).", "HSE06 band edges of a bulk crystal in our DFT code (4 atoms): 6 s on 16 vCPUs (AMD EPYC).", "r²SCAN+rVV10 relaxation of a slab in our DFT code, 2 runs (72 to 104 atoms): 347 to 2,107 s each on 16 vCPUs (AMD EPYC).", "r²SCAN+rVV10 single point of a slab in our DFT code (104 atoms): 3,106 s on 60 vCPUs (AMD EPYC).", "r²SCAN+rVV10 single point of a slab in our DFT code (72 atoms): 685 s on 16 vCPUs (AMD EPYC).", "r²SCAN+rVV10 relaxation of a slab in our DFT code (32 atoms): 52 s on 16 vCPUs (Intel Xeon).", "r²SCAN+rVV10 single point of a slab in our DFT code (32 atoms): 90 s on 16 vCPUs (AMD EPYC)."]}